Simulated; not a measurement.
{"reaction": "Co(CH2CHCH2)(CO)3 + Al(CH3)3 → Co(CH3)(CO)3 + Al(CH2CHCH2)(CH3)2", "what": "Exchange of ligands in the gas: CH2CHCH2 on Co changes places with CH3 on the Al of Al(CH3)3.", "abbreviations": {"CH2CHCH2": "allyl"}, "about": "One reaction of two uncharged molecules in the gas. The first is a precursor for atomic layer or chemical vapour deposition, a fragment of one or the product of its earlier exchanges, and the other a co-reactant, etchant, by-product or radical that it may meet. Such reactions run where doses overlap, and are only analogues of those on a surface. The reaction was listed by rule, so the same pair may react faster in another way, and its molecules may never have been made. Each is taken as a monomer, though some, such as BH3 and many of Al's, dimerise. Formulas show which atoms are joined, and no multiple bonds.", "method": {"program": "PySCF 2.15.1, in Gaussian basis sets with density fitting. Elements beyond Kr have scalar-relativistic core potentials, and lighter ones no relativity.", "search": "The learned potential OrbMol-v2 searched each molecule's shapes, conformers and spins. It sought the path from random guesses with the bonds half made, and by drawing the free molecules together, and followed each saddle down on both sides. Isomers of one complex are taken to interconvert freely.", "structures": "The lowest few forms of each molecule and the lowest path's saddles were relaxed in ωB97X-D3(BJ), in def2-TZVP with def2-SVP on C and H. So were that path's intermediates, and the reactants' complex and the deepest one where the potential binds them by over 34 kJ/mol, in one whole spin. That functional also gave the harmonic vibrations (by finite differences), the dipoles, the Mayer bond orders and the Hirshfeld charges, whose free atoms are spherical, spin-restricted Hartree–Fock ones. A structure that is marked as repeated is ωB97X-V's instead, as are its vibrations.", "energies": "Single points on those structures in def2-TZVPD, with no counterpoise correction. ωB97M-V is the main method, and each molecule has the spin that is lowest in it. Open shells are unrestricted, and so is a singlet saddle, pair's complex or molecule with a partly filled d shell, where ωB97X-D3(BJ) finds that lower. Those states were tested for stability only in that functional, from which the others start. The d⁰ molecules of Cr, Ru and Os were tested too, unless a doubt says otherwise, but are taken as open shells only where all four functionals prefer that by 8 kJ/mol or more, since exact exchange favours it. Other singlet molecules are restricted and untested. r²SCAN has no exact exchange, and usually puts barriers too low. Spin–orbit coupling is left out, but for the levels of free O, OH and halogen atoms, which are from separate first-order PBE0 runs in our DFT code.", "CCSD(T)": "On restricted Hartree–Fock orbitals with a frozen core, in def2-TZVPP, plus MP2's change on going to def2-QZVPP. It isn't extrapolated to a complete basis. Transition metals' outer s and p shells, and the d shells of Ga to Br and In to I, are correlated in these valence bases with no counterpoise correction, which overbinds their saddles and complexes (by up to 26 kJ/mol, or 39%, in a few tests in MP2).", "thermal_terms": "Ideal gases at 1 bar, of rigid rotors with unscaled harmonic vibrations, each in one conformer. The entropy of modes under about 100 cm⁻¹ is damped by Grimme's formula. All the methods share these terms."}, "known_errors": ["Against measurements on small molecules, ωB97M-V missed three of our five marks. Its reaction enthalpies are off by 7 kJ/mol on average (8%) in 27 cases with no transition metal, which passed, and by 20 (24%) in 14 with one, which missed. Its 16 rates of abstraction are off threefold on average, which passed. Its 12 other rates are off twentyfold, and their changes between like cases by 106%, which missed. The worst are its only two of transition metals: Ti(NMe2)4 with NH3 is ten million times too slow, for no known reason, and Fe(CO)4 with H2, which changes spin, 20,000 times too fast. Its 20 activation energies are off by 7 kJ/mol (42%), which missed. In that order CCSD(T), which lacks that Ti case, is off by 6%, 16%, elevenfold, eightfold and 21%. Four more cases have no calculated rate. Nearly all the rates are of silanes and germanes, and none is of Mo, W, Ru, Rh or Ir, nor of an exchange between centres, a silylation, an addition to an oxo or a transfer of O.", "In 47 random cases with a rate, most of them small, a separate search from other random starts gave one over ten times higher in 1 (2%), by 300,000 times, and over ten times lower in 2.", "DFT refines only the potential's lowest saddle for a stage, unless that fails. "], "molecules": {"Co(CH2CHCH2)(CO)3": {"spin": "singlet", "reacting_bonds": ["Co–C 1.99 Å, order 0.48; summed over that group's 3 donor atoms, 1.93"], "charges_e": ["Co -0.02"], "dipole_D": 1.75, "symmetry_number": 1}, "Al(CH3)3": {"spin": "singlet", "reacting_bonds": ["Al–C 1.96 Å, order 1.05"], "dipole_D": 0.01, "symmetry_number": 6}, "Co(CH3)(CO)3": {"spin": "singlet", "other_spins_over_it_kJ_mol": {"triplet": {"ωB97M-V": 3.8, "PW6B95-D3(BJ)": 10.5, "PBE0-D3(BJ)": 10.3, "r²SCAN-D4": 42.8}}, "reacting_bonds": ["Co–C 1.99 Å, order 0.85"], "charges_e": ["Co -0.01"], "dipole_D": 0.54, "symmetry_number": 1}, "Al(CH2CHCH2)(CH3)2": {"spin": "singlet", "reacting_bonds": ["Al–C 2.00 Å, order 0.89; summed over that group's 3 donor atoms, 1.48"], "charges_e": ["Al +0.49"], "dipole_D": 0.7, "symmetry_number": 1}}, "reaction_enthalpy_at_298_K_kJ_mol": {"ωB97M-V": 103.6, "PW6B95-D3(BJ)": 95.8, "PBE0-D3(BJ)": 102.2, "r²SCAN-D4": 120.3, "CCSD(T)": 132.1, "range": "36.3 kJ/mol, 33% of their mean size", "signs": "agree"}, "of_which_zero_point_kJ_mol": -0.9, "reaction_entropy_at_298_K_J_mol_K": 25.7, "ωB97M-V_reaction_free_energy_at_1_bar_kJ_mol": {"100 °C": 93.4, "200 °C": 90.0, "300 °C": 86.4, "400 °C": 82.7}, "paths": [{"whole_spin": "singlet", "tries": 192, "path": "The lowest that one search found, which DFT didn't confirm whole, so it has no rate. A lower one may exist.", "another_search": "Those tries were in two searches, of which the other gave a path that DFT didn't confirm whole.", "stages": [{"no_saddle_in_DFT": "The potential has one between the reactants' complex and an intermediate with both the old and the new bonds. DFT converged no saddle from it.", "electronic_energy_of_the_potentials_saddle_over_the_free_reactants_kJ_mol": {"ωB97M-V": 49.3, "PW6B95-D3(BJ)": 41.2, "PBE0-D3(BJ)": 50.6, "r²SCAN-D4": 68.7, "range": "27.5 kJ/mol, 52% of their mean size", "signs": "agree"}}, {"repeated": "So it was repeated in ωB97X-V, which gave any structure and vibrations here.", "no_saddle_in_DFT": "On the potential the free products can fall together into an intermediate with both the old and the new bonds with no barrier. ωB97X-V single points at 17 places on that approach, from +2 to -36 kJ/mol over those molecules in their lowest spins (with the zero of the first run), rise by 4 kJ/mol, so there may be a barrier of up to about that, but a search from their top found no saddle of this reaction."}], "lowest_complexes_found": [{"what": "the reactants' complex", "enthalpy_over_the_free_reactants_at_298_K_kJ_mol": {"ωB97M-V": -32.6, "PW6B95-D3(BJ)": -34.6, "PBE0-D3(BJ)": -28.7, "r²SCAN-D4": -25.4, "range": "9.2 kJ/mol, 30% of their mean size", "signs": "agree"}, "entropy_at_298_K_J_mol_K": -189.2, "parting": ["Co–C 2.01 Å, order 0.48; summed over that group's 3 donor atoms, 1.95", "Al–C 1.97 Å, order 1.06"], "forming": ["Co–C 3.79 Å, order 0.00", "Al–C 3.13 Å, order 0.03"], "other_bonds_between_the_two": ["Co–Al 2.90 Å, order 0.19"], "charge_on_the_first_reactants_atoms_e": 0.26}, {"what": "an intermediate with both the old and the new bonds", "enthalpy_over_the_free_reactants_at_298_K_kJ_mol": {"ωB97M-V": 46.4, "PW6B95-D3(BJ)": 43.7, "PBE0-D3(BJ)": 46.2, "r²SCAN-D4": 53.7, "range": "10.0 kJ/mol, 21% of their mean size", "signs": "agree"}, "entropy_at_298_K_J_mol_K": -188.6, "parting": ["Co–C 2.02 Å, order 0.85; summed over that group's 3 donor atoms, 0.94", "Al–C 2.00 Å, order 0.89"], "forming": ["Co–C 2.39 Å, order 0.24", "Al–C 2.39 Å, order 0.37; summed over that group's 3 donor atoms, 0.58"], "charge_on_the_first_reactants_atoms_e": 0.15}]}], "doubts": ["Some of these results are doubtful; see the notes after them."], "notes_on_the_results": {"doubts": ["CCSD(T) is unsure for Co(CH2CHCH2)(CO)3, whose T1 diagnostic is 0.052.", "CCSD(T) is unsure for Co(CH3)(CO)3, whose T1 diagnostic is 0.052."]}, "run_times": ["search over shapes, conformers and spins, with the learned potential OrbMol-v2, 4 runs (11 to 17 atoms): 26 to 109 s each on 4 vCPUs (AMD EPYC, Intel Xeon).", "ωB97X-D3(BJ) relaxations and vibrations, and single points in four functionals, in PySCF, 3 runs (11 to 17 atoms): 401 to 2,497 s each on 8 vCPUs (AMD EPYC).", "ωB97X-D3(BJ) relaxations and vibrations, and single points in four functionals, in PySCF (13 atoms): 320 s on 4 vCPUs (AMD EPYC).", "search for a reaction's path, with the learned potential OrbMol-v2, 2 runs (28 atoms): 1,187 to 1,376 s each on 16 vCPUs (AMD EPYC, Intel Xeon).", "ωB97X-D3(BJ) saddle search and vibrations, and single points in four functionals, in PySCF, 3 runs (28 atoms): 14,404 to 33,432 s each on 16 vCPUs (AMD EPYC).", "ωB97X-V saddle search and vibrations, and single points in four functionals, in PySCF (28 atoms): 9,354 s on 32 vCPUs (AMD EPYC).", "ωB97X-D3(BJ) relaxation of a complex, its vibrations, and single points in four functionals, in PySCF, 4 runs (28 atoms): 4,868 to 6,907 s each on 16 vCPUs (AMD EPYC).", "ωB97X-D3(BJ) single points along a path, and a saddle search from its top, in PySCF (28 atoms): 22,514 s on 16 vCPUs (AMD EPYC).", "ωB97X-V single points along a path, and a saddle search from its top, in PySCF (28 atoms): 30,886 s on 32 vCPUs (AMD EPYC).", "CCSD(T) in a triple-zeta basis, and MP2 in that and a quadruple-zeta one, in PySCF (15 atoms): 4,518 s on 32 vCPUs (AMD EPYC).", "CCSD(T) in a triple-zeta basis, and MP2 in that and a quadruple-zeta one, in PySCF (13 atoms): 398 s on 8 vCPUs (AMD EPYC).", "CCSD(T) in a triple-zeta basis, and MP2 in that and a quadruple-zeta one, in PySCF, 2 runs (11 to 17 atoms): 924 to 2,899 s each on 16 vCPUs (AMD EPYC)."]}